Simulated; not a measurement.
{"property": "nucleation of a metal on a surface: a small cluster, flat against heaped", "metal": "Cu", "atoms": 3, "substrate": "monolayer 1T-SnS₂", "series": ["Cu clusters on monolayer 1T-SnS₂, by the number of atoms", "Clusters of 3 atoms on monolayer 1T-SnS₂, by the metal", "Clusters of 3 Cu atoms, by the substrate"], "slab": "It's one free-standing layer. Its cell has 48 atoms.", "method": "Plane-wave PAW DFT, with a dipole correction, a 2×2 k-mesh and 0.03 eV of Gaussian smearing, from which the energies are extrapolated to none. r²SCAN+rVV10 (cutoff 450 eV) chose the structures. PBEsol (420 eV) and rev-vdW-DF2 (420 eV) relaxed those again wherever they give a value, with no wider search. Each of these has its own lattice constant. In the DFT code each final energy had a search for lower electronic states with collinear spins, which doesn't try every magnetic order. There is no spin–orbit, zero-point or thermal term, and no vibrations were calculated. The free atom is in each method's lowest state, which needn't be the real atom's.", "search": "The learned potentials PET-MAD-S v1.6.0 and PET-OMat-S v1.0.0 (with D3) and a third one relaxed 370 random, grown and altered starts, and any that split or came within 4.3 Å of its periodic image was dropped. r²SCAN+rVV10 at 450 eV on a 1×1 k-mesh shifted off Γ began to relax 18 of their low structures, and went on with 7, of which 4 had the full settings. A potential also chose some of the relaxations' steps, but every structure here ends on DFT's own forces (at most 0.06 eV/Å, or 0.08 in the other relaxed methods).", "definitions": "A cluster is heaped if an atom sits on top of others, or stands over 1.2 Å above one and clearly further from the slab, so an upright one counts. Any other is called flat, and can be tilted, puckered or even three-dimensional. Either may be a saddle. One under which a bond of the slab has parted counts apart, as reacted. Reactions, alloying and defects weren't searched for. But for their difference, the energies are of the lower of flat and heaped, and a positive binding is a gain.", "known_errors": "This method missed our own marks against measurements. In r²SCAN+rVV10, dimers' binding on metals had a median error of 47% (0.09 eV; always guessing the measured median gives 34%), too strong in 6 of 14, with the right sign in 10 of 11 changes over 0.1 eV. Lone atoms' binding, nearly all on metals, had a median error of 26% (0.53 eV; always guessing the measured median gives 15%), too strong in 21 of 26, with the right sign in 48 of 62 changes over 0.1 eV. Whether the flat cluster of six is the lower gave the observed wetting in 50 of 59 pairs, and wrongly said 'wets' in 9 and 'does not wet' in 0, while guessing that metals alone are wetted gets 50. No nitride, silica or passivated face was among these. A search of twice the effort from another seed, on 25 random pairs of this sort, ended over 0.1 eV lower for 8 of 129 structures and as much higher for 1 (by at most 1.2 eV, or 11% of that one's binding against free atoms). It found 6 forms that the first hadn't, and missed 3. With a denser mesh (and a metal one layer thicker) or a wider sheet, the binding per atom of 12 clusters of four against free atoms moved by at most 0.09 eV (2%). Heaped less flat moved by at most 0.11 eV (10% of its mean size), but for one case whose new search missed the lowest heap, by 2.0 eV.", "doubts": ["Some of these results are doubtful; see the notes after them."], "structures_in_r²SCAN+rVV10": {"surface_cell_ang": [[14.62, 0.0], [7.31, 12.66]], "flat": {"shape": "planar", "raised_atoms": 0, "distances_between_neighbours_ang": [2.31, 2.31, 2.31], "each_atom's_nearest_in_the_slab_ang": ["S 2.16", "S 2.16", "S 2.16"], "heights_over_the_clean_slab's_highest_atom_but_H_ang": [2.01, 2.01, 2.01], "largest_move_of_a_slab_atom_but_H_ang": 0.07, "bader_charge_e": 0.69, "atoms'_Hirshfeld_moments_muB": [0.0, 0.0, 0.0], "moment_of_the_cell_muB": 0.0, "work_function_eV": 4.76, "binding_within_the_cluster_lifted_off_and_frozen_eV": 3.93, "binding_of_that_frozen_cluster_to_the_slab_eV": 3.79, "distance_to_its_periodic_image_ang": 12.3, "atoms_from_its_middle_ang": ["Cu 0.00 -1.34 0.00", "Cu 1.16 0.67 0.00", "Cu -1.16 0.67 0.00"], "nearest_slab_atoms_ang": ["S 1.88 1.08 -1.99", "S -1.88 1.09 -1.99", "S 0.00 -2.17 -1.99"]}, "heaped": {"shape": "planar", "raised_atoms": 1, "distances_between_neighbours_ang": [2.31, 2.46, 2.59], "each_atom's_nearest_in_the_slab_ang": ["S 2.27, S 2.30, S 2.32, Sn 2.49", "S 2.18", "S 2.25, S 2.26"], "heights_over_the_clean_slab's_highest_atom_but_H_ang": [0.26, 2.08, 1.34], "largest_move_of_a_slab_atom_but_H_ang": 0.76, "bader_charge_e": 0.97, "atoms'_Hirshfeld_moments_muB": [0.0, 0.0, 0.0], "moment_of_the_cell_muB": 0.0, "work_function_eV": 4.79, "binding_within_the_cluster_lifted_off_and_frozen_eV": 3.82, "binding_of_that_frozen_cluster_to_the_slab_eV": 4.17, "distance_to_its_periodic_image_ang": 12.4, "atoms_from_its_middle_ang": ["Cu -0.86 0.75 -0.97", "Cu -0.54 -0.87 0.85", "Cu 1.41 0.12 0.11"], "nearest_slab_atoms_ang": ["S -1.08 -1.55 -1.14", "S 2.64 -1.26 -1.17", "S 1.05 1.94 -1.16", "S -2.87 1.88 -1.08", "Sn -0.96 0.79 -3.45", "Sn 2.74 0.82 -2.80"]}, "reacted": {"shape": "planar", "distances_between_neighbours_ang": [2.39, 2.4], "each_atom's_nearest_in_the_slab_ang": ["S 2.15, S 2.23, S 2.27", "S 2.33, Sn 2.55, Sn 2.55, Sn 2.55, S 2.60", "S 2.17, S 2.22, S 2.27"], "heights_over_the_clean_slab's_highest_atom_but_H_ang": [0.17, -0.97, 0.13], "slab_bonds_parted": {"S–Sn": 7}, "largest_move_of_a_slab_atom_but_H_ang": 1.93, "bader_charge_e": 1.06, "atoms'_Hirshfeld_moments_muB": [0.1, 0.1, 0.1], "moment_of_the_cell_muB": 1.0, "highest_filled_and_lowest_empty_level_on_the_mesh_from_the_vacuum_eV": [-5.6, -5.37], "distance_to_its_periodic_image_ang": 10.7, "atoms_from_its_middle_ang": ["Cu -1.23 1.54 0.39", "Cu 0.46 0.28 -0.75", "Cu 0.77 -1.82 0.36"], "nearest_slab_atoms_ang": ["S -3.10 2.61 0.35", "S 0.75 -3.99 0.35", "S 2.68 -0.68 0.52", "S 0.75 2.55 0.49", "S -1.21 -0.73 0.53", "Sn -0.83 1.31 -2.69", "Sn 2.70 1.49 -0.90", "Sn 0.76 -1.39 -2.65"]}}, "lone_adatom": {"binding_against_the_free_atom_eV": {"r²SCAN+rVV10": 3.17, "PBEsol": 3.36, "rev-vdW-DF2": 2.93}, "in_r²SCAN+rVV10": {"each_atom's_nearest_in_the_slab_ang": ["S 2.22, S 2.22, S 2.23, Sn 2.48"], "heights_over_the_clean_slab's_highest_atom_but_H_ang": [0.1], "largest_move_of_a_slab_atom_but_H_ang": 0.91, "bader_charge_e": 0.46, "atoms'_Hirshfeld_moments_muB": [0.2], "moment_of_the_cell_muB": 1.0, "highest_filled_and_lowest_empty_level_on_the_mesh_from_the_vacuum_eV": [-5.49, -5.35]}}, "free_atom's_unpaired_electrons": {"r²SCAN+rVV10": 1.0, "PBEsol": 1.0, "rev-vdW-DF2": 1.0, "HSE06+D3(BJ)": 1.0}, "bulk_metal_cohesive_energy_eV": {"r²SCAN+rVV10": 4.14, "PBEsol": 4.08, "rev-vdW-DF2": 3.6}, "clean_slab_in_r²SCAN+rVV10": {"band_edges_from_the_vacuum_on_a_3x3_mesh_through_Gamma_eV": [-7.12, -5.16]}, "other_runs": "Those of the lone adatom, the clean slab and the other references are in this pair's record of two atoms, and each smaller cluster's in its own.", "notes_on_the_results": {"doubts": ["With 3 Cu, a flat structure that was about 1.3 eV lower on the rough settings didn't keep that form as it was relaxed further. So the flat one that is left lies high, and the energies that would rest on it are left out.", "With 3 Cu a reacted structure lies lower in r²SCAN+rVV10, so the intact ones that the energies use are only metastable."]}, "run_times": ["relaxations with a learned potential, and not DFT, 4 runs (51 atoms): 1 to 10 s each on one shared H100.", "search for a cluster's structures on the learned potential PET-MAD-S v1.6.0 (51 atoms): 201 s on 8 vCPUs (AMD EPYC).", "search for a cluster's structures on the learned potential PET-OMat-S v1.0.0 (51 atoms): 148 s on 8 vCPUs (AMD EPYC).", "r²SCAN+rVV10 points of a first look at a cluster, in the DFT code, 9 runs (51 atoms): 95 to 237 s each on 8 vCPUs (AMD EPYC, AMD EPYC 9755, Intel Xeon).", "r²SCAN+rVV10 points of a first look at a cluster (first steps chosen on PET-MAD-S v1.6.0, corrected to them), in the DFT code, 5 runs (51 atoms): 118 to 284 s each on 8 vCPUs (AMD EPYC, AMD EPYC 9755, Intel Xeon).", "r²SCAN+rVV10 points of a first look at a cluster (first steps chosen on PET-OMat-S v1.0.0, corrected to them), in the DFT code, 4 runs (51 atoms): 150 to 382 s each on 8 vCPUs (AMD EPYC, Intel Xeon).", "r²SCAN+rVV10 points that relax a cluster, in the DFT code, 5 runs (51 atoms): 127 to 340 s each on 8 vCPUs (AMD EPYC, AMD EPYC 9755, Intel Xeon).", "r²SCAN+rVV10 points that relax a cluster (first steps chosen on PET-MAD-S v1.6.0, corrected to them), in the DFT code, 2 runs (51 atoms): 64 to 113 s each on 8 vCPUs (AMD EPYC, Intel Xeon).", "r²SCAN+rVV10 points that relax a cluster, with the search for lower states, in the DFT code, 2 runs (51 atoms): 309 to 470 s each on 16 vCPUs (AMD EPYC, Intel Xeon 6975P-C).", "r²SCAN+rVV10 points that relax a cluster, with the search for lower states (first steps chosen on PET-MAD-S v1.6.0, corrected to them), in the DFT code, 2 runs (51 atoms): 382 to 611 s each on 16 vCPUs (AMD EPYC, AMD EPYC 9755).", "PBEsol points that relax a cluster, with the search for lower states, in the DFT code (51 atoms): 202 s on 16 vCPUs (Intel Xeon).", "rev-vdW-DF2 points that relax a cluster, with the search for lower states, in the DFT code (51 atoms): 166 s on 16 vCPUs (Intel Xeon).", "r²SCAN+rVV10 single points of a cluster lifted off its slab, with the search for lower states, in the DFT code, 2 runs (3 atoms): 87 to 319 s each on 8 vCPUs (AMD EPYC 9755, Intel Xeon).", "PBEsol points that relax a cluster, with the search for lower states (first steps chosen on PET-MAD-S v1.6.0, corrected to them), in the DFT code (51 atoms): 277 s on 16 vCPUs (Intel Xeon).", "rev-vdW-DF2 points that relax a cluster, with the search for lower states (first steps chosen on PET-MAD-S v1.6.0, corrected to them), in the DFT code (51 atoms): 242 s on 16 vCPUs (Intel Xeon)."]}